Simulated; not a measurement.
{"property": "cleavage", "host": "InAs", "host_structure": "zinc-blende", "plane": "(1 1 0)", "series": ["The cleavage of zinc-blende InAs", "The cleavage of zinc-blende crystals on (1 1 0)"], "definition": "The work of separation is the energy to part the crystal at a cut, per unit area, and so is the sum of the two new faces' energies. The rigid one moves the two sides apart with no atom relaxed, and the traction is its slope with the opening. The cut is the one with the lowest relaxed work that was found in the plane's own cell, and the lowest work also counts any wider cell that was searched. Griffith's toughness is the stress intensity at which a sharp mode-I crack on this plane releases the lowest work, by anisotropic elasticity in plane strain. It is given as a range over the directions of the crack's front. It leaves out lattice trapping and plastic flow, so a ductile metal's real toughness is far higher. The z axis is the plane's normal, so a slab's upper face is (1 1 0).", "method": "r²SCAN in VASP 6.6.1 (a patched build), on 18 atoms that are 19.4 Å thick, in a cell of 4.32 × 6.11 Å, with about 12.5 Å of vacuum once they're apart. The learned potential PET-MAD ranked 2 cuts of the plane's own cell, and searched the lowest for other forms, in 34 relaxations from shakes and bursts of heat. It searched 3 doubled cells and the 2×2 one likewise, for reconstructions and stepped cuts, in 1619 more. r²SCAN then relaxed the starts that are listed, and every value and structure here is DFT's. No atom was added or removed, and a reconstruction of a longer period would be missed. Proposed forms in which a layer peels off were left out, since in a metastable crystal they begin another phase. So were clean faces on which the search's heat or hard shakes had put an atom on another element's site, or sunk one metal below another, which takes diffusion. The slab's middle, with 6 of its atoms, was held as in the crystal. The rest was relaxed on 18 k-points, and the energy is on 50 k-points, with Gaussian smearing of 0.1 eV and, where its faces differ, a dipole correction. A relaxation had that only if the slab has a gap and its two vacuum levels differ by over 1 eV. The closed cell has the same points in the plane, and its cut was opened by lengthening its third vector, with fewer points along that as it opens. All values are from plane waves to 600 eV and the PAW datasets In_d_GW and As_d. Stresses were corrected for the basis's Pulay stress. Moments, parallel on each face, were tried on the atoms that lose bonds, in the rigid cut and in any low slab with a gap under 0.6 eV. A magnetic state is given if it's over 4 meV lower, so where moments are just setting in, a traction can be too high by a few per cent of the peak. PBEsol and r²SCAN+rVV10 repeated the key energies, and the traction at r²SCAN's peak, as single points on its structures, strained to their own lattices, but for r²SCAN+rVV10, which is on r²SCAN's. HSE06 repeated the relaxed work on the unstrained structures and 8 k-points, with r²SCAN's change to the finer mesh added. The other functionals had the starting moments of r²SCAN's magnetic states, and tried no others. Bader's charges are from critic2. Neighbours are listed out to 3.23 Å, or to 1.22 times the nearest one's distance if that is more, and gaps are those on the k-mesh. There is no spin–orbit coupling, zero-point motion or temperature.", "known_errors": "On the cases calculated so far, the main method missed its check against published measurements, most of them taken from abstracts or at second hand: Griffith's toughness was off by 31% (0.18 MPa√m) at the median of 37 measured planes of brittle crystals, and too low in 25, and the order was right in 92% of the pairs whose measurements differ by over 30%. The plane of lowest toughness was one that is seen to cleave most readily in 36 of 47 crystals. In a sample of planes, a finer k-mesh or a thicker slab moved the work by under 1%, but by 3% where a face reconstructs deeply. Single points in a second code, our DFT code, on the same structures gave most works within 2%, and all within about 4%. With dispersion a slab still attracts its images: twice the vacuum raised such functionals' works by up to 0.013 J/m², which is 3% of a layered crystal's. A harder search of the wider cells was then added wherever a wider form competes, except in metallic elements, but such a plane may have a still lower one. The traction is that of the cut of the lowest rigid work, and on the learned potential another cut's peak is over 10% lower in 4% of planes.", "rigid_work_of_separation_J_per_m2": {"r2SCAN": 1.941, "PBEsol": 1.885, "r2SCAN+rVV10": 2.18}, "relaxed_work_of_separation_J_per_m2": {"r2SCAN": 1.141, "PBEsol": 1.097, "r2SCAN+rVV10": 1.377, "HSE06": 1.069}, "agreement_on_the_lowest_work": "The methods span 0.308 J/m², or 26% of their mean size.", "peak_traction_GPa": {"r2SCAN": 12.3, "PBEsol": 12.1, "r2SCAN+rVV10": 13.0}, "agreement_on_the_traction": "The methods span 0.9 GPa, or 7% of their mean size.", "opening_at_the_peak_r2SCAN_ang": 0.6, "Griffith_toughness_r2SCAN_MPa_sqrt_m": [0.292, 0.316], "stiffness_along_the_normal_r2SCAN_GPa": 102, "cut": {"bonds_broken_in_the_cell": "2 In–As of 2.65 Å", "outermost_atoms": "1 In + 1 As on both faces", "gap_between_its_atomic_planes_ang": 2.16, "bonds_broken_per_nm2": 7.6, "rigid_work_per_broken_bond_r2SCAN_eV": 1.6}, "perfect_crystal_r2SCAN": {"space_group": "F-43m (216)", "conventional_cell_to_which_the_indices_refer": {"a_ang": 6.11}, "gap_eV": 0.0, "atoms": [{"element": "In", "neighbours_ang": "4 As at 2.646", "bader_charge_e": 0.83}, {"element": "As", "neighbours_ang": "4 In at 2.646", "bader_charge_e": -0.83}]}, "rigid_opening_r2SCAN": {"columns": ["opening_ang", "energy_J_per_m2", "traction_GPa", "gap_eV"], "rows": ["0 | 0.0 | -0.15 | 0.0", "0.15 | 0.048 | 6.05 | 0.0", "0.3 | 0.168 | 9.66 | 0.0", "0.45 | 0.33 | 11.6 | 0.0", "0.6 | 0.51 | 12.3 | 0.0", "0.65 | 0.571 | 12.2 | 0.0", "0.8 | 0.755 | 12.0 | 0.07", "1.05 | 1.038 | 10.5 | 0.06", "1.4 | 1.356 | 7.64 | 0.06", "1.9 | 1.647 | 4.2 | 0.07", "2.6 | 1.837 | 1.52 | 0.13", "3.6 | 1.917 | 0.38 | 0.2", "apart | 1.941 | – | 0.27"]}, "starts_on_the_coarser_mesh_r2SCAN": [{"start": "the rigid cut", "work_J_per_m2": 1.14, "ended": "as the one given"}, {"start": "a shake of the best", "work_J_per_m2": 1.14}], "relaxed_slab_r2SCAN": {"slab_gap_eV": 0.65, "ionisation_energy_of_the_highest_filled_level_which_may_be_a_surface_state_eV": 5.09, "outermost_atoms_of_either_face": [{"element": "As", "depth_ang": 0.0, "moved_outwards_ang": 0.26, "moved_sideways_ang": 0.18, "neighbours_ang": "2 In at 2.616, 1 In at 2.668", "bader_charge_e": -0.68}, {"element": "In", "depth_ang": 0.73, "moved_outwards_ang": -0.48, "moved_sideways_ang": 0.43, "neighbours_ang": "3 As at 2.613", "bader_charge_e": 0.73}, {"element": "In", "depth_ang": 2.31, "moved_outwards_ang": 0.1, "moved_sideways_ang": 0.02, "neighbours_ang": "2 As at 2.651, 1 As at 2.668, 1 As at 2.681", "bader_charge_e": 0.79}, {"element": "As", "depth_ang": 2.44, "moved_outwards_ang": -0.03, "moved_sideways_ang": 0.01, "neighbours_ang": "1 In at 2.609, 2 In at 2.651, 1 In at 2.665", "bader_charge_e": -0.82}], "structure": {"cell_ang": [[4.32, 0.0, 0.0], [0.0, 6.11, 0.0], [0.0, 0.0, 29.8]], "atoms_ang": ["In 2.160 3.486 6.727", "As 0.000 -1.345 5.992", "In 4.320 6.093 8.306", "As 2.160 1.514 8.436", "In 6.481 9.184 10.596", "As 4.320 4.612 10.541", "In 8.641 12.220 12.731", "As 6.481 7.638 12.731", "In 10.801 15.275 14.891", "As 8.641 10.692 14.891", "In 12.961 18.330 17.051", "As 10.801 13.748 17.051", "In 15.121 21.404 19.185", "As 12.961 16.832 19.241", "In 17.282 24.423 21.476", "As 15.121 19.844 21.346", "In 19.442 27.926 23.054", "As 17.282 23.095 23.789"]}}, "run_times": ["r²SCAN relaxation of the crystal, in VASP (2 atoms): 173 s on 16 vCPUs (AMD EPYC).", "a search of cuts and their faces on the learned potential PET-MAD (18 atoms): 122 s on 16 vCPUs (AMD EPYC).", "r²SCAN relaxation of a slab, in VASP (18 atoms): 1,552 s on 16 vCPUs (AMD EPYC).", "r²SCAN relaxation of a slab, from a shake, in VASP (18 atoms): 2,248 s on 16 vCPUs (AMD EPYC).", "r²SCAN single point of the closed cell, in VASP, 2 runs (18 atoms): 329 to 767 s each on 16 vCPUs (AMD EPYC).", "r²SCAN single point of a slab, in VASP, 3 runs (18 atoms): 354 to 3,562 s each on 16 vCPUs (AMD EPYC).", "r²SCAN single point of a partly opened cut, in VASP, 11 runs (18 atoms): 541 to 1,262 s each on 16 vCPUs (AMD EPYC, Intel Xeon).", "PBEsol relaxation of the crystal, in VASP (2 atoms): 38 s on 16 vCPUs (AMD EPYC).", "PBEsol single point of the closed cell, in VASP (18 atoms): 481 s on 16 vCPUs (AMD EPYC).", "PBEsol single point of a slab, in VASP, 2 runs (18 atoms): 517 to 819 s each on 16 vCPUs (AMD EPYC).", "PBEsol single point of a partly opened cut, in VASP (18 atoms): 527 s on 16 vCPUs (AMD EPYC).", "r²SCAN+rVV10 single point of the closed cell, in VASP (18 atoms): 1,208 s on 16 vCPUs (AMD EPYC).", "r²SCAN+rVV10 single point of a slab, in VASP, 2 runs (18 atoms): 1,424 to 1,480 s each on 16 vCPUs (AMD EPYC, Intel Xeon).", "r²SCAN+rVV10 single point of a partly opened cut, in VASP (18 atoms): 1,186 s on 16 vCPUs (Intel Xeon).", "HSE06 single point of the closed cell, in VASP (18 atoms): 4,875 s on 32 vCPUs (AMD EPYC).", "HSE06 single point of a slab, in VASP (18 atoms): 4,928 s on 32 vCPUs (AMD EPYC).", "a search of faces in a wider cell on the learned potential PET-MAD, 4 runs (36 to 72 atoms): 837 to 3,266 s each on 16 vCPUs (AMD EPYC).", "r²SCAN phonons and stiffness of the unstrained crystal, in VASP (32 atoms): 4,674 s on 32 vCPUs (AMD EPYC)."]}